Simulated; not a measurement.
{"title": "Ordered monolayers of R–COOH (R = 11-aminoundecyl) on bare Ag(111)", "method": "Plane-wave PAW DFT in VASP 6.6.1, at 0 K with no vibrations. rev-vdW-DF2 relaxed the structures, and r²SCAN+rVV10, optB88-vdW and BEEF-vdW are single points on those. The three vdW-DFs use VASP's recommended PAW datasets at 500 eV, and r²SCAN+rVV10 harder ones at 600 eV. The single points have real-space projectors, a dipole correction and on a metal a finer mesh of k-points than the relaxations. Smearing is Gaussian, of 0.15 eV on a metal and otherwise 0.03, and energies are extrapolated to none. At each density, rigid molecules with extended chains were packed from random starts, the learned potential PET-MAD-S with D3 relaxed and varied the best of those, and DFT relaxed the lowest few. The free molecule is the lowest of up to four conformers, with its chain extended.", "known_errors": "This kind of calculation missed our marks against measured monolayers, each of which was compared at its measured density, or else at the one with the lowest energy per molecule. For 33 layers the change of work function was off by 0.5 to 0.6 eV (69 to 87%, by the functional), mostly too negative, which is about as poor as guessing one value. Only 8 of those were measured from a clean face, and there rev-vdW-DF2 was off by 0.4 eV (56%). The tilts of 22 were off by 23° (109%), mostly too large. The thicknesses of 13 were off by 18%, and the densities of 18 by 19%, both mostly too small. The energies are unchecked. A second, harder search of 55 random layers found a packing over 0.1 eV lower for 3 of them, by up to 0.3 eV (16%). It moved their changes of work function, which depend strongly on the packing, by about 0.14 eV (12%) on average, and by up to 1.6 eV. Finer k-points moved 16 layers' energies by at most 0.02 eV (0.3% on average). The layer is a perfect crystal with at most three molecules in its cell, on a flat face. So small a cell can space the heads unevenly, which overstates a layer's crowding. A real layer has disordered chains, domains and pinholes, and may rebuild the face, as thiolates do on Cu, Ag and Au by binding adatoms. The search started from the stated form of the head, with acidic protons free to move, so another form may be lower. No barrier to forming the layer, or to its falling apart, was calculated. The energies leave out the entropy that a gas loses on binding, and any solvent, so they don't by themselves say which density forms. ", "face": {"name": "bare Ag(111)", "made": "The slab was cut from the bulk crystal, with 4 atomic layers. The lowest 2 are held at the bulk's places. It keeps the lattice constants of r²SCAN+rVV10, and was relaxed again in each layer's own cell."}, "molecule": {"formula": "C₁₂H₂₅NO₂", "smiles": "OC(=O)CCCCCCCCCCCN", "R": "11-aminoundecyl"}, "equation": "R–COOH → RCOO* + ½ H₂", "notation": "* marks what is on the face, and a negative energy is downhill from the clean face and the gas. A tilt is from the face's normal, and the thickness runs from the clean face's highest atom to each molecule's highest, both other than H, and is averaged over the cell's molecules. The change of work function is that of the vacuum level over the face, against that under the slab.", "layers": [{"molecules_per_nm²": 5.56, "area_per_molecule_Å²": 18.0, "molecules_in_the_cell": 2, "k_points": "6×9", "energy_of_the_equation_per_molecule_eV": {"rev-vdW-DF2": -1.27, "r²SCAN+rVV10": -1.55, "optB88-vdW": -1.83, "BEEF-vdW": -0.61}, "energy_per_area_in_rev-vdW-DF2_eV_per_nm²": -7.1, "change_of_work_function_eV": {"rev-vdW-DF2": -0.74, "r²SCAN+rVV10": -0.63, "optB88-vdW": -0.68, "BEEF-vdW": -0.46}, "work_function_of_the_clean_slab_eV": {"rev-vdW-DF2": 4.77, "r²SCAN+rVV10": 4.53, "optB88-vdW": 4.79, "BEEF-vdW": 4.65}, "tilt_of_each_tail_degrees": [27, 27], "thickness_Å": 16.2, "gauche_bonds_within_the_cell's_tails": 0, "each_molecule's_bonds_to_the_face_Å": ["O–Ag 2.20, O–Ag 2.34", "O–Ag 2.21, O–Ag 2.35, O–Ag 2.53"], "packings_relaxed_with_the_potential": 80, "DFT's_other_packings_above_it_eV_per_molecule": [0.0, 0.01]}, {"molecules_per_nm²": 4.63, "area_per_molecule_Å²": 21.6, "molecules_in_the_cell": 1, "k_points": "10×10", "energy_of_the_equation_per_molecule_eV": {"rev-vdW-DF2": -1.16, "r²SCAN+rVV10": -1.42, "optB88-vdW": -1.69, "BEEF-vdW": -0.75}, "energy_per_area_in_rev-vdW-DF2_eV_per_nm²": -5.4, "change_of_work_function_eV": {"rev-vdW-DF2": -0.47, "r²SCAN+rVV10": -0.39, "optB88-vdW": -0.45, "BEEF-vdW": -0.22}, "work_function_of_the_clean_slab_eV": {"rev-vdW-DF2": 4.77, "r²SCAN+rVV10": 4.53, "optB88-vdW": 4.8, "BEEF-vdW": 4.65}, "tilt_of_each_tail_degrees": [38], "thickness_Å": 14.8, "gauche_bonds_within_the_cell's_tails": 0, "each_molecule's_bonds_to_the_face_Å": ["O–Ag 2.28, O–Ag 2.33, O–Ag 2.42"], "packings_relaxed_with_the_potential": 62, "DFT's_other_packings_above_it_eV_per_molecule": [0.03, 0.03]}, {"molecules_per_nm²": 3.97, "area_per_molecule_Å²": 25.2, "molecules_in_the_cell": 2, "k_points": "6×6", "energy_of_the_equation_per_molecule_eV": {"rev-vdW-DF2": -1.23, "r²SCAN+rVV10": -1.49, "optB88-vdW": -1.76, "BEEF-vdW": -0.67}, "energy_per_area_in_rev-vdW-DF2_eV_per_nm²": -4.9, "change_of_work_function_eV": {"rev-vdW-DF2": -0.97, "r²SCAN+rVV10": -0.91, "optB88-vdW": -0.93, "BEEF-vdW": -0.73}, "work_function_of_the_clean_slab_eV": {"rev-vdW-DF2": 4.78, "r²SCAN+rVV10": 4.53, "optB88-vdW": 4.79, "BEEF-vdW": 4.64}, "tilt_of_each_tail_degrees": [50, 50], "thickness_Å": 12.3, "gauche_bonds_within_the_cell's_tails": 0, "each_molecule's_bonds_to_the_face_Å": ["O–Ag 2.25, O–Ag 2.41, O–Ag 2.44", "O–Ag 2.19, O–Ag 2.33"], "packings_relaxed_with_the_potential": 80, "DFT's_other_packings_above_it_eV_per_molecule": [0.04, 0.15]}], "between_the_densities": {"molecules_per_nm²_with_the_lowest_energy_per_molecule": {"rev-vdW-DF2": 5.56, "r²SCAN+rVV10": 5.56, "optB88-vdW": 5.56, "BEEF-vdW": 4.63}, "one_density_is_within_0.05_eV_of_the_lowest_in_every_method": false, "energy_of_each_added_molecule_eV": {"from 3.97 to 4.63 per nm²": {"rev-vdW-DF2": -0.8, "r²SCAN+rVV10": -1.0, "optB88-vdW": -1.3, "BEEF-vdW": -1.2}, "from 4.63 to 5.56 per nm²": {"rev-vdW-DF2": -1.8, "r²SCAN+rVV10": -2.2, "optB88-vdW": -2.5, "BEEF-vdW": 0.1}}, "note": "An added molecule's energy is a small difference between two layers, which magnifies their errors several times."}, "structure_of_one_layer": {"molecules_per_nm²": 4.63, "cell_Å": [[-4.324, 2.496, 0.0], [0.0, -4.993, 0.0], [0.0, 0.0, 42.0]], "atoms_Å": ["Ag -1.44 -0.83 1.00 held", "Ag 0.00 -1.66 3.35 held", "Ag -2.89 0.00 5.74", "Ag -1.45 -0.86 8.08", "Ag -2.88 1.66 1.00 held", "Ag -1.44 0.83 3.35 held", "Ag 0.01 -0.01 5.73", "Ag -2.88 1.66 8.09", "Ag 0.00 -3.33 1.00 held", "Ag -2.88 -1.66 3.35 held", "Ag -1.45 -2.48 5.74", "Ag 0.03 -3.32 8.05", "O 3.56 -2.12 9.93", "C 2.80 -1.43 10.71", "O 1.78 -0.78 10.35", "C 3.23 -1.38 12.17", "C 3.56 -2.75 12.76", "C 4.17 -2.63 14.16", "C 4.50 -3.97 14.81", "C 5.16 -3.83 16.18", "C 5.49 -5.16 16.84", "C 6.18 -5.01 18.20", "C 6.51 -6.35 18.87", "C 7.20 -6.19 20.22", "C 7.51 -7.53 20.89", "C 8.20 -7.39 22.24", "N 8.39 -8.70 22.87", "H 2.46 -0.85 12.75", "H 4.15 -0.75 12.19", "H 2.63 -3.36 12.80", "H 4.25 -3.27 12.08", "H 5.09 -2.02 14.09", "H 3.48 -2.07 14.82", "H 3.57 -4.58 14.90", "H 5.17 -4.55 14.14", "H 6.08 -3.23 16.08", "H 4.50 -3.25 16.85", "H 6.14 -5.76 16.17", "H 4.57 -5.76 16.96", "H 7.11 -4.42 18.08", "H 5.53 -4.42 18.87", "H 5.58 -6.93 18.99", "H 7.15 -6.94 18.19", "H 8.14 -5.62 20.08", "H 6.58 -5.58 20.89", "H 8.15 -8.14 20.22", "H 6.58 -8.11 21.03", "H 9.16 -6.83 22.10", "H 7.58 -6.77 22.91", "H 8.98 -9.29 22.28", "H 8.87 -8.61 23.76"]}, "run_times": ["rev-vdW-DF2 relaxation of a molecule in VASP, with the learned potential PET-MAD-S choosing the steps, 4 runs (40 atoms): 413 to 710 s each on 32 vCPUs (AMD EPYC).", "single points of a molecule in VASP, in rev-vdW-DF2, optB88-vdW, BEEF-vdW (40 atoms): 403 s on 32 vCPUs (AMD EPYC).", "single points of a molecule in VASP, in r²SCAN+rVV10 (40 atoms): 437 s on 32 vCPUs (AMD EPYC).", "rev-vdW-DF2 relaxation of a molecule in VASP, with the learned potential PET-MAD-S choosing the steps (2 atoms): 160 s on 8 vCPUs (AMD EPYC).", "single points of a molecule in VASP, in rev-vdW-DF2, optB88-vdW, BEEF-vdW (2 atoms): 206 s on 8 vCPUs (AMD EPYC).", "single points of a molecule in VASP, in r²SCAN+rVV10 (2 atoms): 183 s on 8 vCPUs (AMD EPYC).", "search over packings with the learned potential PET-MAD-S and D3, 2 runs (98 to 106 atoms): 450 to 727 s each on 32 vCPUs (AMD EPYC).", "rev-vdW-DF2 relaxation in VASP, with the learned potential PET-MAD-S choosing the steps, 9 runs (51 to 106 atoms): 856 to 3,189 s each on 32 vCPUs (AMD EPYC, Intel Xeon).", "rev-vdW-DF2 relaxation in VASP, with the learned potential PET-MAD-S choosing the steps, 7 runs (12 to 28 atoms): 290 to 2,210 s each on 16 vCPUs (AMD EPYC, Intel Xeon).", "single points in VASP, in rev-vdW-DF2, optB88-vdW, BEEF-vdW, 4 runs (51 to 106 atoms): 1,191 to 2,945 s each on 32 vCPUs (AMD EPYC, Intel Xeon).", "single points in VASP, in r²SCAN+rVV10, 6 runs (12 to 106 atoms): 1,378 to 6,261 s each on 32 vCPUs (AMD EPYC, Intel Xeon).", "single points in VASP, in rev-vdW-DF2, with spin, 3 runs (51 to 106 atoms): 440 to 2,316 s each on 32 vCPUs (AMD EPYC, Intel Xeon).", "single points in VASP, in rev-vdW-DF2, optB88-vdW, BEEF-vdW, 4 runs (12 to 28 atoms): 1,936 to 2,822 s each on 16 vCPUs (AMD EPYC, Intel Xeon).", "search over packings with the learned potential PET-MAD-S and D3 (51 atoms): 167 s on 16 vCPUs (AMD EPYC)."]}